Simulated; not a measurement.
{"series": "added HX (0.8 per nm², or 1/6 for each (1×1) cell of the unreconstructed face), on β-Si₃N₄(10-10) with 4.5 NH₂ and 4.5 NH per nm²", "what_changes": "the halogen X", "about": "These values are gathered from the members' own records, and the series may have further members that aren't given here. A pair of members is compared in the methods that have both. The methods disagree on it if two put it in opposite orders, each by more than any stated margin, and it's otherwise too close to tell if one is within that margin. Signs are counted likewise. A percentage is null where the mean size is within the margin. Agreement between methods doesn't show that they're right.", "quantities": [{"quantity": "the mean energy of HX(g) → HX(surface, split or whole), in eV", "methods_and_checks": ["r²SCAN+rVV10, on the lowest structures that a search on learned potentials and DFT's relaxations found. A mean or a change counts from the starting surface. RPBE, rev-vdW-DF2 and HSE06 are single points on the r²SCAN+rVV10 structures and lattice, and of those only rev-vdW-DF2 has dispersion. The cell keeps the untreated lattice, so a modified layer can be strained. Energies have no zero-point, thermal or spin–orbit terms, and none is a barrier. These values haven't been checked against measurements."], "members": [{"member": "F", "note": "The added atoms lie on the surface, and break none of its back bonds. Still whole: 0 of the 1 HF. Formed, and still on the surface: 1 NH₃.", "r²SCAN+rVV10": -1.59, "RPBE": -1.31, "rev-vdW-DF2": -1.5, "HSE06": -1.4}, {"member": "Cl", "note": "The added atoms lie on the surface, and break none of its back bonds. Still whole: 0 of the 1 HCl. Formed, and still on the surface: 1 NH₃ (1 bonded to an atom of the surface).", "r²SCAN+rVV10": -1.52, "RPBE": -1.0, "rev-vdW-DF2": -1.47, "HSE06": -1.28}], "agreement": {"margin": 0.03, "all methods": {"on_each_member's_sign": {"agree": 2, "disagree": 0}, "on_each_pair's_order": {"agree": 0, "disagree": 0, "too_close_to_tell": 1}}, "RPBE against r²SCAN+rVV10": {"on_each_member's_sign": {"agree": 2, "disagree": 0}, "on_each_pair's_order": {"agree": 1, "disagree": 0}, "mean_difference": 0.4, "mean_absolute_difference_as_percent_of_the_mean_size": 25.7, "mean_absolute_difference_in_changes_between_members_as_percent_of_their_mean_size": 342.9}, "rev-vdW-DF2 against r²SCAN+rVV10": {"on_each_member's_sign": {"agree": 2, "disagree": 0}, "on_each_pair's_order": {"agree": 0, "disagree": 0, "too_close_to_tell": 1}, "mean_difference": 0.07, "mean_absolute_difference_as_percent_of_the_mean_size": 4.5, "mean_absolute_difference_in_changes_between_members_as_percent_of_their_mean_size": 57.1}, "HSE06 against r²SCAN+rVV10": {"on_each_member's_sign": {"agree": 2, "disagree": 0}, "on_each_pair's_order": {"agree": 1, "disagree": 0}, "mean_difference": 0.215, "mean_absolute_difference_as_percent_of_the_mean_size": 13.8, "mean_absolute_difference_in_changes_between_members_as_percent_of_their_mean_size": 71.4}}}, {"quantity": "the rise of the vacuum level over the slab's inside, in eV", "methods_and_checks": ["r²SCAN+rVV10, on the lowest structures that a search on learned potentials and DFT's relaxations found. A mean or a change counts from the starting surface. RPBE, rev-vdW-DF2 and HSE06 are single points on the r²SCAN+rVV10 structures and lattice, and of those only rev-vdW-DF2 has dispersion. The cell keeps the untreated lattice, so a modified layer can be strained. Energies have no zero-point, thermal or spin–orbit terms, and none is a barrier. These values haven't been checked against measurements."], "members": [{"member": "F", "r²SCAN+rVV10": -0.12, "RPBE": -0.11, "rev-vdW-DF2": -0.12, "HSE06": -0.11}, {"member": "Cl", "r²SCAN+rVV10": 0.41, "RPBE": 0.42, "rev-vdW-DF2": 0.4, "HSE06": 0.42}], "agreement": {"margin": 0.03, "all methods": {"on_each_member's_sign": {"agree": 2, "disagree": 0}, "on_each_pair's_order": {"agree": 1, "disagree": 0}}, "RPBE against r²SCAN+rVV10": {"on_each_member's_sign": {"agree": 2, "disagree": 0}, "on_each_pair's_order": {"agree": 1, "disagree": 0}, "mean_difference": 0.01, "mean_absolute_difference_as_percent_of_the_mean_size": 3.8, "mean_absolute_difference_in_changes_between_members_as_percent_of_their_mean_size": 0.0}, "rev-vdW-DF2 against r²SCAN+rVV10": {"on_each_member's_sign": {"agree": 2, "disagree": 0}, "on_each_pair's_order": {"agree": 1, "disagree": 0}, "mean_difference": -0.005, "mean_absolute_difference_as_percent_of_the_mean_size": 1.9, "mean_absolute_difference_in_changes_between_members_as_percent_of_their_mean_size": 1.9}, "HSE06 against r²SCAN+rVV10": {"on_each_member's_sign": {"agree": 2, "disagree": 0}, "on_each_pair's_order": {"agree": 1, "disagree": 0}, "mean_difference": 0.01, "mean_absolute_difference_as_percent_of_the_mean_size": 3.8, "mean_absolute_difference_in_changes_between_members_as_percent_of_their_mean_size": 0.0}}}, {"quantity": "the energy to take off NH₃(g), in eV", "methods_and_checks": ["r²SCAN+rVV10. Each value is one local removal from the lowest structure that a search found, with ligands from within 5 Å. What stays behind was only relaxed, so a value is an upper bound, and can jump by several eV between members with the atom that was within reach and how well its hole heals. All the methods share those structures, so their agreement doesn't make such a jump a trend in etching. None has been checked against a measurement. RPBE, rev-vdW-DF2 and HSE06 are single points on the r²SCAN+rVV10 structures and lattice, and of those only rev-vdW-DF2 has dispersion. The cell keeps the untreated lattice, so a modified layer can be strained. Energies have no zero-point, thermal or spin–orbit terms, and none is a barrier."], "members": [{"member": "F", "note": "Bonds cut: none. It had 3 of its 3 ligands already.", "r²SCAN+rVV10": 0.43, "RPBE": 0.11, "rev-vdW-DF2": 0.43, "HSE06": 0.25}, {"member": "Cl", "note": "Bonds cut: 1 Si–N. It had 3 of its 3 ligands already. With the rest in its lowest known form it would be 1.15 eV in r²SCAN+rVV10.", "r²SCAN+rVV10": 1.42, "RPBE": 0.93, "rev-vdW-DF2": 1.39, "HSE06": 1.17}], "agreement": {"margin": 0.03, "all methods": {"on_each_member's_sign": {"agree": 2, "disagree": 0}, "on_each_pair's_order": {"agree": 1, "disagree": 0}}, "RPBE against r²SCAN+rVV10": {"on_each_member's_sign": {"agree": 2, "disagree": 0}, "on_each_pair's_order": {"agree": 1, "disagree": 0}, "mean_difference": -0.405, "mean_absolute_difference_as_percent_of_the_mean_size": 43.8, "mean_absolute_difference_in_changes_between_members_as_percent_of_their_mean_size": 17.2}, "rev-vdW-DF2 against r²SCAN+rVV10": {"on_each_member's_sign": {"agree": 2, "disagree": 0}, "on_each_pair's_order": {"agree": 1, "disagree": 0}, "mean_difference": -0.015, "mean_absolute_difference_as_percent_of_the_mean_size": 1.6, "mean_absolute_difference_in_changes_between_members_as_percent_of_their_mean_size": 3.0}, "HSE06 against r²SCAN+rVV10": {"on_each_member's_sign": {"agree": 2, "disagree": 0}, "on_each_pair's_order": {"agree": 1, "disagree": 0}, "mean_difference": -0.215, "mean_absolute_difference_as_percent_of_the_mean_size": 23.2, "mean_absolute_difference_in_changes_between_members_as_percent_of_their_mean_size": 7.1}}}]}